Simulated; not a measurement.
{"reaction": "WHF5 + SiH4 → WH2F4 + SiH3F", "what": "Exchange of ligands in the gas: F on W changes places with H on the Si of SiH4.", "about": "One reaction of two uncharged molecules in the gas. The first is a precursor for atomic layer or chemical vapour deposition, a fragment of one or the product of its earlier exchanges, and the other a co-reactant, etchant, by-product or radical that it may meet. Such reactions run where doses overlap, and are only analogues of those on a surface. The reaction was listed by rule, so the same pair may react faster in another way, and its molecules may never have been made. Each is taken as a monomer, though some, such as BH3 and many of Al's, dimerise. Formulas show which atoms are joined, and no multiple bonds.", "method": {"program": "PySCF 2.15.1, in Gaussian basis sets with density fitting. Elements beyond Kr have scalar-relativistic core potentials, and lighter ones no relativity.", "search": "The learned potential OrbMol-v2 searched each molecule's shapes, conformers and spins. It sought the path from random guesses with the bonds half made, and by drawing the free molecules together, and followed each saddle down on both sides. Isomers of one complex are taken to interconvert freely.", "structures": "The lowest few forms of each molecule and the lowest path's saddles were relaxed in ωB97X-D3(BJ), in def2-TZVP with def2-SVP on C and H. So were that path's intermediates, and the reactants' complex and the deepest one where the potential binds them by over 34 kJ/mol, in one whole spin. That functional also gave the harmonic vibrations (by finite differences), the dipoles, the Mayer bond orders and the Hirshfeld charges, whose free atoms are spherical, spin-restricted Hartree–Fock ones.", "energies": "Single points on those structures in def2-TZVPD, with no counterpoise correction. ωB97M-V is the main method, and each molecule has the spin that is lowest in it. Open shells are unrestricted, and so is a singlet saddle, pair's complex or molecule with a partly filled d shell, where ωB97X-D3(BJ) finds that lower. Those states were tested for stability only in that functional, from which the others start. The d⁰ molecules of Cr, Ru and Os were tested too, unless a doubt says otherwise, but are taken as open shells only where all four functionals prefer that by 8 kJ/mol or more, since exact exchange favours it. Other singlet molecules are restricted and untested. r²SCAN has no exact exchange, and usually puts barriers too low. Spin–orbit coupling is left out, but for the levels of free O, OH and halogen atoms, which are from separate first-order PBE0 runs in our DFT code.", "CCSD(T)": "On restricted Hartree–Fock orbitals with a frozen core, in def2-TZVPP, plus MP2's change on going to def2-QZVPP. It isn't extrapolated to a complete basis. Transition metals' outer s and p shells, and the d shells of Ga to Br and In to I, are correlated in these valence bases with no counterpoise correction, which overbinds their saddles and complexes (by up to 26 kJ/mol, or 39%, in a few tests in MP2).", "thermal_terms": "Ideal gases at 1 bar, of rigid rotors with unscaled harmonic vibrations, each in one conformer. The entropy of modes under about 100 cm⁻¹ is damped by Grimme's formula. All the methods share these terms.", "rates": "Transition-state theory from the free reactants over each saddle, with Eckart's tunnelling. That is in series with their meeting, as hard spheres 5 Å across, and with the products' parting, by detailed balance with such a meeting (or for a single product, with its falling apart at kT/h). They're forward rates, in the limit of high pressure, with any complex in a steady state. An error of 10 kJ/mol changes one eightfold at 300 °C. The shared entropies' error can be tenfold too, and isn't in the spread."}, "known_errors": ["Against measurements on small molecules, ωB97M-V missed three of our five marks. Its reaction enthalpies are off by 7 kJ/mol on average (8%) in 27 cases with no transition metal, which passed, and by 20 (24%) in 14 with one, which missed. Its 16 rates of abstraction are off threefold on average, which passed. Its 12 other rates are off twentyfold, and their changes between like cases by 106%, which missed. The worst are its only two of transition metals: Ti(NMe2)4 with NH3 is ten million times too slow, for no known reason, and Fe(CO)4 with H2, which changes spin, 20,000 times too fast. Its 20 activation energies are off by 7 kJ/mol (42%), which missed. In that order CCSD(T), which lacks that Ti case, is off by 6%, 16%, elevenfold, eightfold and 21%. Four more cases have no calculated rate. Nearly all the rates are of silanes and germanes, and none is of Mo, W, Ru, Rh or Ir, nor of an exchange between centres, a silylation, an addition to an oxo or a transfer of O.", "In 47 random cases with a rate, most of them small, a separate search from other random starts gave one over ten times higher in 1 (2%), by 300,000 times, and over ten times lower in 2.", "DFT refines only the potential's lowest saddle for a stage, unless that fails. "], "molecules": {"WHF5": {"spin": "singlet", "reacting_bonds": ["W–F 1.84 Å, order 1.08"], "charges_e": ["W +0.91"], "dipole_D": 0.73, "symmetry_number": 1}, "SiH4": {"spin": "singlet", "reacting_bonds": ["Si–H 1.48 Å, order 0.96"], "charges_e": ["Si +0.29"], "dipole_D": 0.0, "symmetry_number": 12}, "WH2F4": {"spin": "singlet", "reacting_bonds": ["W–H 1.67 Å, order 0.94"], "charges_e": ["W +0.83"], "dipole_D": 0.91, "symmetry_number": 2}, "SiH3F": {"spin": "singlet", "reacting_bonds": ["Si–F 1.61 Å, order 1.06"], "charges_e": ["Si +0.43"], "dipole_D": 1.32, "symmetry_number": 3}}, "reaction_enthalpy_at_298_K_kJ_mol": {"ωB97M-V": -35.9, "PW6B95-D3(BJ)": -34.1, "PBE0-D3(BJ)": -31.9, "r²SCAN-D4": -18.0, "CCSD(T)": -41.2, "range": "23.2 kJ/mol, 72% of their mean size", "signs": "agree"}, "of_which_zero_point_kJ_mol": 5.8, "reaction_entropy_at_298_K_J_mol_K": 4.6, "ωB97M-V_reaction_free_energy_at_1_bar_kJ_mol": {"100 °C": -37.8, "200 °C": -38.5, "300 °C": -39.2, "400 °C": -39.9}, "paths": [{"whole_spin": "singlet", "tries": 192, "path": "The lowest found. A lower one may exist.", "stages": [{"saddle_between": "the reactants' complex and the products' complex, by descents in DFT", "imaginary_mode_cm-1": "200i", "enthalpy_over_the_free_reactants_at_298_K_kJ_mol": {"ωB97M-V": 23.8, "PW6B95-D3(BJ)": 18.5, "PBE0-D3(BJ)": 20.5, "r²SCAN-D4": 24.8, "CCSD(T)": 19.7, "range": "6.3 kJ/mol, 29% of their mean size", "signs": "agree"}, "of_which_zero_point_kJ_mol": 11.3, "entropy_at_298_K_J_mol_K": -156.9, "parting": ["W–F 2.06 Å, order 0.48", "Si–H 1.72 Å, order 0.38"], "forming": ["W–H 1.78 Å, order 0.52", "Si–F 1.88 Å, order 0.52"], "other_bonds_between_the_two": ["W–Si 2.96 Å, order 0.22"], "charge_on_the_first_reactants_atoms_e": -0.1, "structure_Å": "W 0.00 0.00 0.00; F -0.50 -0.04 -1.78; F -0.96 -1.28 0.95; F 1.65 1.03 -0.69; F 0.56 0.70 1.60; F 1.07 -1.48 -0.42; H -1.58 0.60 0.10; Si 0.82 2.70 -0.91; H -0.38 3.59 -0.95; H -0.43 1.71 -0.27; H 1.69 3.26 0.14; H 1.28 2.65 -2.31"}]}], "rates": {"°C": [100, 200, 300, 400], "log10_rate_constant_cm3_per_molecule_and_s": {"ωB97M-V": [-17.9, -17.1, -16.5, -16.0], "PW6B95-D3(BJ)": [-17.2, -16.5, -16.0, -15.6], "PBE0-D3(BJ)": [-17.5, -16.7, -16.2, -15.7], "r²SCAN-D4": [-18.1, -17.2, -16.5, -16.1], "CCSD(T)": [-17.4, -16.6, -16.1, -15.7], "range": [0.9, 0.7, 0.5, 0.5]}, "ωB97M-V_log10_chance_per_collision": [-8.6, -7.7, -7.2, -6.7], "ωB97M-V_limited_at_300_°C_by": "a saddle", "ωB97M-V_tunnelling_factor_at_the_highest_saddle": [1.0, 1.0, 1.0, 1.0]}, "run_times": ["search over shapes, conformers and spins, with the learned potential OrbMol-v2, 4 runs (5 to 7 atoms): 13 to 25 s each on 4 vCPUs (AMD EPYC, Intel Xeon).", "ωB97X-D3(BJ) relaxations and vibrations, and single points in four functionals, in PySCF, 3 runs (7 atoms): 213 to 595 s each on 8 vCPUs (AMD EPYC, Intel Xeon).", "ωB97X-D3(BJ) relaxations and vibrations, and single points in four functionals, in PySCF, 2 runs (5 atoms): 24 to 30 s each on 4 vCPUs (AMD EPYC).", "search for a reaction's path, with the learned potential OrbMol-v2, 2 runs (12 atoms): 296 to 562 s each on 16 vCPUs (AMD EPYC, Intel Xeon).", "ωB97X-D3(BJ) saddle search and vibrations, and single points in four functionals, in PySCF (12 atoms): 1,578 s on 8 vCPUs (AMD EPYC).", "CCSD(T) in a triple-zeta basis, and MP2 in that and a quadruple-zeta one, in PySCF (12 atoms): 2,746 s on 16 vCPUs (AMD EPYC).", "CCSD(T) in a triple-zeta basis, and MP2 in that and a quadruple-zeta one, in PySCF, 2 runs (7 atoms): 315 to 506 s each on 8 vCPUs (AMD EPYC, Intel Xeon).", "CCSD(T) in a triple-zeta basis, and MP2 in that and a quadruple-zeta one, in PySCF, 2 runs (5 atoms): 18 to 38 s each on 4 vCPUs (AMD EPYC).", "search for forms with the ligands in other places, with the learned potential OrbMol-v2 (7 atoms): 34 s on 4 vCPUs (Intel Xeon)."]}